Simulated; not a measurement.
{"film": "amorphous Sn–Zn oxide (Sn:Zn = 1:2)", "defect": "an oxygen vacancy", "series": "Oxygen vacancies in amorphous Sn–Zn oxide (Sn:Zn = 1:2), from site to site", "method": "Plane-wave PAW DFT in our DFT code, at the one k-point (¼, ¼, ¼) and at the film's own fixed lattice. r²SCAN found the structures, with the middle of a smooth cutoff at 330 eV in the searches and then at 540 eV. HSE06, DD-PBE0 and HISS are single points at those structures, at 510 eV. DD-PBE0 has 1/ε∞ = 0.269 of exact exchange, by the film's calculated ε∞, and HISS is a double range-separated hybrid. An even number of electrons was relaxed without spin, and then tested for a lower magnetic state in r²SCAN, but in the hybrids only at saddles with a narrow gap. \"HSE06, relaxed\" is no single point, but has each structure converged again in HSE06. At each charge DFT relaxed starting structures about the site, and for a full shell that stayed there a learned potential proposed more. The lowest form at the site was taken, which needn't be the lowest in the cell. Where hops were searched, it then settled, step by step, into any lower minimum that it reaches with its electrons kept, either over less than 0.2 eV or, if that minimum is no hop away, by a way no higher than its lowest hop. Values are for the settled form unless they say otherwise. A vacancy lies at that O site of the perfect film which is left over when all O are matched to those by the least movement, so it can move while trapped electrons stay on some of the same metals. An ionised one often settles at another site, and its main level then includes that move. Annealing, which wasn't done, would let an ionised one find lower sites and the glass close up further about it, and so raise its levels. Where no other start held two electrons, some moved metals or an O by 1 to 3 Å to make room for them, and how fast such a form arises is unknown. A hop moves an O or H by over 1.5 Å to another site, or changes what an H is bonded to. It keeps any trapped electrons at every minimum and saddle on its way, and in r²SCAN has a barrier back of at least 0.15 eV. Its barrier is r²SCAN's highest saddle over the start, with no zero-point energy or correction for images. Where it has several, those within 0.1 eV of that one were tested too, and some lower ones, as where its prefactor is large. Its rate adds the waiting time over any of them that lengthens the wait by a quarter or more in some method. An untested one may still be the slowest. A rate is along that one way, and counts no time in any minimum but the start. A hop's end may fall further. A single hop may be undone, so these aren't the activation energies of diffusion. Climbing-image nudged elastic bands (NEBs) ran towards the likeliest neighbouring minima. A saddle was sought at each hump, and any that converged was relaxed down both sides, until saddles, or NEBs with no hump, joined the two ends, or a few rounds had run. The lowest hops found are given, with each sort of end in turn. Rates are from harmonic transition-state theory with quantum modes and no thermal expansion, times Skodje and Truhlar's tunnelling factor for a parabolic barrier. A prefactor is one saddle's rate divided by exp(−barrier/kT), so it includes the zero-point energy, which the barrier leaves out. Every method's rate has r²SCAN's prefactor, in which any other mode within 15 cm⁻¹ of zero counts as 15. The modes are the whole cell's, at the lower cutoff. Structures and charges are r²SCAN's. A metal counts as bonded to O and to H within 2.6 and 2.35 Å for Sn and 2.5 and 2.25 Å for Zn. A bond to O is broken or made if it passes that by 0.15 Å on both sides. Coordinates are in Å from the O, the vacant site, the H or the middle of two H.", "film's_making": "The film is modelled by 6 cubic and periodic cells of 154 atoms, with no surface and no hydrogen of their own. They're fully oxidised (Sn at +4, Zn at +2), so no cation dopes them, and they have no carriers. A learned potential cooled each from a melt, at 30 K/ps from 1,900 to 700 K, at no pressure. Its cations began mixed at random, and cells so small can't show whether they would separate. 1 more of this film's cells was dropped for beginning to crystallise. r²SCAN relaxed the cells to zero pressure, though a cube keeps a shear stress, mostly of 1 to 2 GPa, and aged them: it put a vacancy (neutral, and +2) or a proton at each O, or a hydride beside each metal atom, relaxed, undid that and relaxed again, and kept forms that were over 0.04 eV lower with no O–O or metal–metal bond. A wider search can still find lower ones. A sputtered or ALD film isn't made so, and its structure may differ.", "known_errors": "A random sample of defects was repeated, across some tens of amorphous oxides of In or Sn with various other cations. At the same structures, 55 r²SCAN barriers differed in VASP by 0.04 eV (root mean square; 5% of their mean). Against the RPA at the same structures, 227 barriers differed by 14% of their mean in r²SCAN, 8% in HSE06, 7% in DD-PBE0 and 18% in HISS (root mean squares). On average r²SCAN's were 7% lower, and HISS's 7% higher. The following tests are of the same methods in amorphous In–Ga–Zn oxides, and not in this film. At 34 sites r²SCAN's search was repeated with twice the effort and another seed. Of their 50 lowest barriers, 37 stayed within 0.05 eV. The rest moved by a median of 24%, and three several-fold, mostly as the defect began in another form. At the full cutoff and with opposite finite differences, 12 hops' r²SCAN prefactors moved by 0.08 of a decade (root mean square; 20%), but the harmonic approximation itself wasn't tested. Converged again in cells eight times as large, in r²SCAN at the lower cutoff, 61 barriers moved by 0.10 eV (root mean square; 12% of their mean), and most where the defect rearranges the film widely. Nine more had saddles whose filled level lay over r²SCAN's conduction edge or within 0.3 eV of it, and at least four of those ionised. Even with their electrons kept at the defect, the nine fell by 25% on average (17% in HSE06 at those structures), and two by over 75%. ", "lab_check": "Nothing that this method gives for defects in this film has been checked against measurements. Against six measured amorphous oxides with Sn or Mg, HSE06's gaps were on average 31% too narrow, and HISS's and DD-PBE0's 12 and 15% off (root mean squares). What follows is of the same method in oxides of In, Ga and Zn alone. We found no measured barrier or rate that is known to be this defect's, so these values are unchecked. Models of films' anneals and transistors' drift that were built on like calculations have missed their tests against measurements.", "cell": {"atoms": "Sn22 Zn44 O88", "side_Å": 12.62, "film's_density_g/cm³": 5.98}, "site": "cell 5, site 130 (Sn2Zn), an O that was chosen at random, apart from its cell's others", "charges": [{"charge": "+2", "start": {"vacant_O_site_in_the_perfect_film": {"its_metals_(and_how_many_O_each_has)": "Sn at 1.99 Å (5 O), Sn at 2.03 Å (6 O), Zn at 2.03 Å (5 O)", "Bader_charge_e": -1.28, "electron's_potential_energy_over_the_mean_at_O_eV": -0.15}}, "search": "12 relaxations at neighbouring places, 20 NEBs and 25 saddles", "hops": [{"hop": "the vacancy moves", "saddles_on_the_way": 1, "film's_change": {"furthest_move": "O by 2.41 Å", "move_over_0.5_Å": "1 O, 2 Zn and 2 Sn", "bonds_broken": "1 Sn–O and 2 Zn–O", "bonds_made": "3 Sn–O and 1 Zn–O"}, "saddle": {"its_unstable_mode_moves_most": "O", "moving_O's_metals": "Zn at 1.88 Å (4 O), Zn at 1.96 Å (4 O), Zn at 1.98 Å (4 O)", "atoms_within_3.5_Å_of_the_moving_O_xyz": "O 0.00 0.00 0.00; Zn 1.82 0.28 -0.40; Zn -1.34 1.40 0.29; Zn -0.72 -1.81 0.35; O -0.99 1.46 2.27; O 2.27 1.16 1.40; Sn 0.73 0.61 2.76; O -1.85 -1.85 -1.48; O 0.87 -2.90 0.05; O -2.04 0.64 -2.36; O -3.12 0.66 0.34; O -0.98 3.01 -0.82; O 1.96 2.41 -1.03; Sn -1.01 -0.93 -3.01; O 2.90 -1.08 -1.20; O 0.44 -1.28 3.06; O -2.24 -1.93 1.64", "imaginary_wavenumber_cm⁻¹": 112}, "end": {"metals_about_the_emptied_site": "SnZn3"}, "end_over_the_start_eV": {"r²SCAN": -1.74, "HSE06": -1.78, "DD-PBE0": -1.8, "HISS": -1.93, "HSE06, relaxed": -1.77}, "barrier_eV": {"r²SCAN": 0.38, "HSE06": 0.45, "DD-PBE0": 0.47, "HISS": 0.54, "HSE06, relaxed": 0.45}, "barrier's_range_across_methods": {"eV": 0.17, "percent_of_their_mean": 36}, "zero-point_change_eV": -0.03, "rates": {"100 °C": {"prefactor_THz": 25.0, "log10_of_the_rate_per_second": {"r²SCAN": 8.3, "HSE06": 7.3, "DD-PBE0": 7.1, "HISS": 6.1, "HSE06, relaxed": 7.3}, "range_in_decades": 2.2}, "250 °C": {"prefactor_THz": 23.0, "log10_of_the_rate_per_second": {"r²SCAN": 9.7, "HSE06": 9.0, "DD-PBE0": 8.9, "HISS": 8.1, "HSE06, relaxed": 9.0}, "range_in_decades": 1.6}, "400 °C": {"prefactor_THz": 22.0, "log10_of_the_rate_per_second": {"r²SCAN": 10.5, "HSE06": 9.9, "DD-PBE0": 9.9, "HISS": 9.3, "HSE06, relaxed": 10.0}, "range_in_decades": 1.2}}}, {"hop": "the vacancy moves", "saddles_on_the_way": 1, "film's_change": {"furthest_move": "O by 2.56 Å", "move_over_0.5_Å": "2 O and 1 Sn", "bonds_broken": "1 Sn–O and 1 Zn–O", "bonds_made": "1 Sn–O and 1 Zn–O"}, "saddle": {"its_unstable_mode_moves_most": "O", "moving_O's_metals": "Sn at 1.96 Å (4 O), Zn at 2.05 Å (4 O), Sn at 2.47 Å (5 O)", "atoms_within_3.5_Å_of_the_moving_O_xyz": "O 0.00 0.00 0.00; Sn 0.41 -1.76 -0.76; Zn -1.21 1.13 -1.20; Sn 1.50 1.96 0.07; O 0.56 1.86 -1.70; O 0.28 2.17 1.62; Zn -0.06 0.57 2.70; O -0.52 -2.63 0.77; Sn -2.30 -1.25 0.99; O -0.45 -1.66 -2.52; O -1.76 -0.27 2.56; O 1.45 -0.88 2.63; O -2.05 2.58 -0.22; O -2.76 0.39 -2.07", "imaginary_wavenumber_cm⁻¹": 118}, "end": {"metals_about_the_emptied_site": "Sn2Zn"}, "end_over_the_start_eV": {"r²SCAN": -0.21, "HSE06": -0.23, "DD-PBE0": -0.22, "HISS": -0.21}, "barrier_eV": {"r²SCAN": 0.51, "HSE06": 0.54, "DD-PBE0": 0.55, "HISS": 0.62, "HSE06, relaxed": 0.53}, "barrier's_range_across_methods": {"eV": 0.1, "percent_of_their_mean": 18}, "zero-point_change_eV": -0.02, "rates": {"100 °C": {"prefactor_THz": 16.0, "log10_of_the_rate_per_second": {"r²SCAN": 6.3, "HSE06": 5.9, "DD-PBE0": 5.7, "HISS": 4.9, "HSE06, relaxed": 6.0}, "range_in_decades": 1.4}, "250 °C": {"prefactor_THz": 16.0, "log10_of_the_rate_per_second": {"r²SCAN": 8.2, "HSE06": 8.0, "DD-PBE0": 7.9, "HISS": 7.3, "HSE06, relaxed": 8.1}, "range_in_decades": 1.0}, "400 °C": {"prefactor_THz": 16.0, "log10_of_the_rate_per_second": {"r²SCAN": 9.3, "HSE06": 9.2, "DD-PBE0": 9.1, "HISS": 8.6, "HSE06, relaxed": 9.2}, "range_in_decades": 0.8}}, "notes": ["At the end, relaxing in HSE06 led to another structure, with a move of 0.9 Å, so that has no value."]}, {"hop": "the vacancy moves", "saddles_on_the_way": 1, "film's_change": {"furthest_move": "O by 2.67 Å", "move_over_0.5_Å": "1 O, 1 Zn and 1 Sn", "bonds_broken": "1 Sn–O and 1 Zn–O", "bonds_made": "1 Sn–O and 2 Zn–O"}, "saddle": {"its_unstable_mode_moves_most": "O", "moving_O's_metals": "Sn at 1.97 Å (5 O), Zn at 2.01 Å (4 O)", "atoms_within_3.5_Å_of_the_moving_O_xyz": "O 0.00 0.00 0.00; Sn 0.94 0.90 1.48; Zn -2.00 0.09 0.20; O -1.69 -1.29 1.54; Sn -0.48 -2.67 0.79; O 2.70 1.13 -0.02; Sn -0.05 2.98 -0.70; O -0.19 1.97 -2.40; O 0.72 2.86 1.11; O -0.44 0.98 2.97; O -1.32 -2.78 -0.99; O -2.68 1.62 1.14; Zn -0.30 -2.24 -2.59; Zn 1.08 0.61 -3.25; Zn 3.28 -0.34 -1.12", "imaginary_wavenumber_cm⁻¹": 156}, "end": {"metals_about_the_emptied_site": "Sn2Zn"}, "end_over_the_start_eV": {"r²SCAN": -0.07, "HSE06": -0.03, "DD-PBE0": -0.03, "HISS": 0.0, "HSE06, relaxed": -0.03}, "barrier_eV": {"r²SCAN": 0.81, "HSE06": 0.87, "DD-PBE0": 0.89, "HISS": 1.0, "HSE06, relaxed": 0.86}, "barrier's_range_across_methods": {"eV": 0.19, "percent_of_their_mean": 22}, "zero-point_change_eV": -0.04, "rates": {"100 °C": {"prefactor_THz": 28.0, "log10_of_the_rate_per_second": {"r²SCAN": 2.6, "HSE06": 1.7, "DD-PBE0": 1.4, "HISS": 0.0, "HSE06, relaxed": 1.8}, "range_in_decades": 2.6}, "250 °C": {"prefactor_THz": 25.0, "log10_of_the_rate_per_second": {"r²SCAN": 5.6, "HSE06": 5.0, "DD-PBE0": 4.8, "HISS": 3.8, "HSE06, relaxed": 5.1}, "range_in_decades": 1.9}, "400 °C": {"prefactor_THz": 25.0, "log10_of_the_rate_per_second": {"r²SCAN": 7.4, "HSE06": 6.9, "DD-PBE0": 6.7, "HISS": 5.9, "HSE06, relaxed": 6.9}, "range_in_decades": 1.4}}}]}, {"charge": "0", "start": {"vacant_O_site_in_the_perfect_film": {"its_metals_(and_how_many_O_each_has)": "Sn at 1.99 Å (5 O), Sn at 2.03 Å (6 O), Zn at 2.03 Å (5 O)", "Bader_charge_e": -1.28, "electron's_potential_energy_over_the_mean_at_O_eV": -0.15}, "trapped_electrons": {"of_the_highest_filled_level": "Sn with 4 O has 17% (and gains 0.79 e), Sn with 5 O has 9% (and gains 0.40 e)", "closest_of_those_metals": "Sn–Sn at 3.14 Å, against 3.60 in the perfect film"}}, "search": "13 relaxations at neighbouring places, 16 NEBs and 16 saddles", "ionising": "It can give electrons to the conduction band. In r²SCAN the lowest such way found has its top 1.67 eV over the start. That is only an upper bound, and has no rate, since the band lies well over its true edge at this k-point.", "hops": [{"hop": "the vacancy moves", "saddles_on_the_way": 1, "film's_change": {"furthest_move": "O by 2.43 Å", "move_over_0.5_Å": "2 O and 2 Zn", "bonds_broken": "3 Sn–O and 2 Zn–O", "bonds_made": "3 Sn–O and 1 Zn–O"}, "saddle": {"its_unstable_mode_moves_most": "O", "moving_O's_metals": "Zn at 1.99 Å (5 O), Sn at 2.22 Å (5 O)", "atoms_within_3.5_Å_of_the_moving_O_xyz": "O 0.00 0.00 0.00; Zn 1.97 0.21 -0.15; Sn -0.89 -0.80 -1.86; Sn -0.14 2.23 -1.37; Sn 0.49 -0.09 2.63; O 1.69 2.29 -0.45; O 2.24 0.84 1.73; Zn -2.18 1.47 1.38; O -2.56 0.39 -1.54; O -2.03 -2.11 -0.76; O -1.49 2.67 0.01; O 2.65 -1.58 -0.59; Zn -1.30 -2.80 1.01; O -1.25 0.90 3.00; O 0.41 -2.28 -2.59; O 0.52 -3.36 0.75", "imaginary_wavenumber_cm⁻¹": 274}, "end": {"trapped_electrons": {"in_a_bond_or_lone_pair_whose_level_is_mixed_with_r²SCAN's_highest_valence_state,_or_lies_under_it": "Sn with 3 O (and gains 0.99 e), Zn with 4 O (and gains 0.13 e)", "closest_of_those_metals": "Sn–Zn at 2.88 Å, against 3.16 in the perfect film"}, "metals_about_the_emptied_site": "SnZn3"}, "end_over_the_start_eV": {"r²SCAN": -1.0, "HSE06": -1.03, "DD-PBE0": -1.05, "HISS": -1.18, "HSE06, relaxed": -1.04}, "barrier_eV": {"r²SCAN": 1.4, "HSE06": 1.67, "DD-PBE0": 1.76, "HISS": 2.1, "HSE06, relaxed": 1.67}, "barrier's_range_across_methods": {"eV": 0.7, "percent_of_their_mean": 41}, "zero-point_change_eV": -0.06, "rates": {"100 °C": {"prefactor_THz": 250.0, "log10_of_the_rate_per_second": {"HSE06": -8.2, "DD-PBE0": -9.4, "HISS": -13.9, "HSE06, relaxed": -8.2}, "range_in_decades": 5.7}, "250 °C": {"prefactor_THz": 210.0, "log10_of_the_rate_per_second": {"HSE06": -1.8, "DD-PBE0": -2.7, "HISS": -5.9, "HSE06, relaxed": -1.8}, "range_in_decades": 4.1}, "400 °C": {"prefactor_THz": 190.0, "log10_of_the_rate_per_second": {"HSE06": 1.8, "DD-PBE0": 1.1, "HISS": -1.4, "HSE06, relaxed": 1.7}, "range_in_decades": 3.2}}, "notes": ["At the saddle, in r²SCAN, the highest filled level lies over the conduction edge or within 0.3 eV of it, so in a larger cell the band may take its electrons."]}], "notes": ["The search went on past any minimum in which its electrons stayed on the same two metals, or in the same lone pair of a Sn, Sb or Ge, and counted that as its own site."]}], "note_on_the_runs": "A run of rough relaxations has up to four, with the time of all and the steps of the longest.", "run_times": ["rough r²SCAN relaxations of a search, in our DFT code, 7 runs (153 atoms): 101 to 1,833 s each on 4 vCPUs (AMD EPYC, Intel Xeon).", "rough r²SCAN bands, with their saddles and descents, in our DFT code, 36 runs (153 atoms): 357 to 5,067 s each on 4 vCPUs (AMD EPYC, Intel Xeon).", "r²SCAN saddle search and single point, in our DFT code, 5 runs (153 atoms): 200 to 332 s each on 8 vCPUs (AMD EPYC).", "single points in HSE06, DD-PBE0, HISS, with the search for lower states, in our DFT code, 8 runs (153 atoms): 34 to 96 s each on one H100.", "HSE06 saddle search and single point, in our DFT code, 4 runs (153 atoms): 25 to 27 s each on one H100.", "r²SCAN relaxation and single point, in our DFT code, 4 runs (153 atoms): 160 to 444 s each on 8 vCPUs (AMD EPYC, Intel Xeon).", "HSE06 relaxation and single point, in our DFT code, 4 runs (153 atoms): 19 to 21 s each on one H100.", "the whole cell's rough r²SCAN force constants, by finite differences, in our DFT code, 6 runs (153 atoms): 140 to 161 s each on one H100."]}